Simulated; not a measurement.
{"material": "Pnma TiSi(110) on F-43m InP(110)", "family": "metals on semiconductors and insulators", "design": {"substrate": "InP", "film": "TiSi", "fit": 1}, "method": "One abrupt interface between two stoichiometric slabs in vacuum, at 0 K, with the film strained to the substrate. Indices are on the axes of each space group's standard setting. Each crystal was relaxed beforehand in r²SCAN+rVV10 in VASP. The learned potential PET-MAD ranked its faces and endings, and with D3 chose the arrangement, and but for magnetic metals and some other magnets set the film's thinning and inner displacements and each slab's far face, which DFT holds as they are. r²SCAN+rVV10 in our DFT code (PAW, 480 eV, dipole correction) relaxed up to 6 Å on each side of the interface, and the same atoms of each slab alone, for up to three pairs of endings. The values are those of the pair with the highest work of separation less the cost of its two cuts, which is the potential's less what the bare slabs gain in DFT. Band edges are those of the unstrained bulk crystals in HSE06, plus any spin–orbit shift from r²SCAN in VASP, lined up by the atoms' potentials in each slab's middle, and followed to the interface along any field there.", "check_against_measurements": {"summary": "The barriers were compared with published measurements on 249 pairs, whatever face was measured and with a pair's two barriers related by its measured gap, and were 0.45 eV off for electrons and 0.53 for holes (root mean square), with the largest misses on wide gaps. Their differences between two substrates under one metal beat predicting none, though for electrons only narrowly without the gaps of over 5 eV, but those between two metals on one substrate didn't: they were 0.44 eV off against 0.38, though 70% of those measured at 0.2 eV or more had the right sign. The works were compared with those of 62 pairs, mostly from liquid drops on ceramics or glass and then raised by 28% (the median by which the solid metals' calculated surface energies exceed their liquids' measured surface tensions), and were 0.76 J/m² too high on average, most of all on nitrides, SiC and diamond, and their differences were worse than predicting none (1.04 against 0.54 J/m²). The dipole is unchecked. Where two metals' barriers were calculated to differ by 0.65 eV or more, the measured difference was typically a third of that, so a ranking of metals is the calculation's, and may not hold in real contacts. The 25 electron barriers that were calculated at 0.6 eV or less, with 1.5 eV or more for holes, were 0.5 eV too low on average. About a fifth of the library was added after this comparison: most of its magnets, ordered alloys and semimetals, every crystal of over 24 atoms, and those with Pr, Nd or a noble gas. Eleven electron barriers with those metals, seven of them Cr's, were then 0.77 eV off, or 0.43 without Cr on BN, which was 2.2 eV too low. Three more were stopped unfinished.", "properties": {"electron barrier": {"bar": "missed, with an error in a change of substrate of 0.63 eV, against a bar of 0.40 and 1.31 for predicting no change", "least_change_taken_as_resolved": "0.65 eV"}, "hole barrier": {"bar": "missed, with an error in a change of substrate of 0.80 eV, against a bar of 0.40 and 1.71 for predicting no change", "least_change_taken_as_resolved": "0.8 eV"}}, "failed": {"a barrier's change between two metals on one substrate": "an error of 0.44 eV, against a bar of 0.40 and 0.38 for predicting no change", "work of separation": "an error in a change of 1.04 J/m², against a bar of 0.45 and 0.54 for predicting no change"}}, "known_limit": "Against measurements of liquid metals on crystals with a gap, this method's works of separation did worse than predicting no change. They are those of ideal, clean faces, and can be many times the measured ones, above all on diamond, SiC and nitrides. Our DFT code often warns that a k-mesh, which is shifted off Γ, lacks the crystal's symmetry. For 107 bulk crystals with that warning, the HSE06 gaps were within 0.1 eV of VASP's. Its effect on the slabs is untested.", "warnings": ["Nothing tests how far the two crystals would react in time, or whether this interface could be grown. Other faces, endings or oxygen contents can give very different values."], "caution": "Some of these results are doubtful; see the notes after them.", "substrate": {"formula": "InP", "space_group": "F-43m", "lattice_lengths_A": [5.886, 5.886, 5.886], "face": "(110)", "cells_in_the_ending": 1, "outer_planes_before_relaxing": "InP, InP at 2.1 Å", "on_the_relaxed_bare_face": "each element's outermost atom lies at a depth of 0.0 Å for P and 0.7 Å for In", "hse06_gap_eV": 1.38, "r2scan_rvv10_gap_without_spin_orbit_coupling_eV": 1.06, "spin_orbit_coupling_included": true, "bare_ionisation_energy_eV": 5.61, "bare_electron_affinity_eV": 4.23}, "film": {"formula": "TiSi", "space_group": "Pnma", "lattice_lengths_A": [6.5, 3.627, 4.988], "face": "(110)", "cells_in_the_ending": 1, "outer_planes_before_relaxing": "Si, Ti at 0.4 Å, Ti at 0.9 Å, Si₂ at 1.4 Å (the cut goes through a plane of Si₂, and leaves it partly filled, with Si)", "on_the_relaxed_bare_face": "each element's outermost atom lies at a depth of 0.0 Å for Si and 0.6 Å for Ti", "note": "The lattice lengths are the unstrained crystal's, and the bare levels the strained film's.", "bare_work_function_eV": 4.36}, "fit": "2 cells of TiSi(110) on 3 of InP(110), with [1-10] along [1-1-2], in 73.5 Å² and 130 atoms; the film is strained by +2.2% and −3.1% in the plane and +0.3% along its normal", "values": {"electron_barrier_eV": 0.49, "hole_barrier_eV": 0.89, "work_of_separation_J_per_m2": 1.65, "shortest_distance_across_A": 2.25, "interface_dipole_eV": -0.37}, "standard_errors": {}, "definitions": {"electron_barrier_eV": "The substrate's conduction edge less the Fermi level.", "hole_barrier_eV": "The Fermi level less the substrate's valence edge.", "work_of_separation_J_per_m2": "The energy to part the interface into two relaxed slabs, with the film still strained.", "shortest_distance_across_A": "The shortest distance between an atom of the substrate and one of the film.", "interface_dipole_eV": "How far joining raises the film's levels against the substrate's, from where a common vacuum level puts them."}, "search": ["the learned potential PET-MAD, with D3's dispersion, relaxed 64 placings of 2 pairs of endings, and has a work of separation of 1.78 J/m² for this one", "InP ends, before relaxing and in one cell of its face, in InP, InP at 2.1 Å", "TiSi ends, before relaxing and in one cell of its face, in Si, Ti at 0.4 Å, Ti at 0.9 Å, Si₂ at 1.4 Å (the cut goes through a plane of Si₂, and leaves it partly filled, with Si)"], "other_endings": ["in the same DFT with TiSi ending in Ti, Si₂ at 0.6 Å, Ti at 1.1 Å, Ti at 1.6 Å, which ranks 0.17 J/m² behind: electron barrier 0.21 eV, hole barrier 1.17 eV, dipole −0.33 eV and work of separation 1.39 J/m², with a bare work function of 4.10 eV for TiSi and Si–P nearest across (its joined cell's furthest atom, of P, moved 1.33 Å; less sure, for a rearranged joined cell)"], "bonding": "shortest distance across 2.25 Å (Si–P, the film's atom first); contacts within 1.17 times their covalent radii and 0.7 Å of both atoms' shortest: Si–P 4.1 per nm² at 2.25–2.29 Å, Ti–P 8.2 per nm² at 2.39–2.63 Å, Si–In 2.7 per nm² at 2.70–2.94 Å, Ti–In 6.8 per nm² at 2.79–3.46 Å", "structure": {"cell_A": [[4.162, 5.886, 0.0], [-8.324, 5.886, 0.0], [0.0, 0.0, 48.0]], "symbols": "In P In P In P In P In P In P In P In P In P In P In P In P In P In P In P In P In P In P In P In P In P In P In P In P In P In P In P In P In P In P In P In P In P Si Ti Ti Si Si Ti Ti Si Si Ti Ti Si Si Ti Ti Si Si Ti Ti Si Si Ti Ti Si Si Ti Ti Si Si Ti Ti Si Si Ti Ti Si Si Ti Ti Si Si Ti Ti Si Si Ti Ti Si Si Ti Ti Si Si Ti Ti Si Si Ti Ti Si Si Ti Ti Si", "substrate_atoms": 66, "positions_from_the_learned_potential_A": [[-4.16, 5.47, 7.27], [-2.08, 10.12, 6.61], [-2.08, 8.82, 8.83], [-4.16, 7.35, 8.93], [-4.16, 5.87, 11.03], [-2.08, 10.27, 10.97], [-2.08, 8.83, 13.07], [-4.16, 7.36, 13.07], [-4.16, 5.89, 15.15], [-2.08, 10.3, 15.15], [-2.08, 8.83, 17.24], [-4.16, 7.36, 17.24], [-4.16, 5.89, 19.32], [-2.08, 10.3, 19.32], [-2.08, 8.83, 21.4], [-4.16, 7.36, 21.4], [-4.17, 5.99, 23.54], [-6.21, 4.42, 23.48], [-2.0, 9.11, 25.78], [-4.09, 7.42, 25.67], [-5.06, 5.57, 27.31], [-2.65, 9.11, 28.86], [-4.16, 11.35, 7.27], [2.08, 4.23, 6.61], [-6.24, 8.82, 8.83], [0.0, 1.47, 8.93], [-4.16, 11.75, 11.03], [2.08, 4.38, 10.97], [2.08, 2.94, 13.07], [0.0, 1.47, 13.07], [0.0, 0.0, 15.15], [2.08, 4.41, 15.15], [2.08, 2.94, 17.24], [0.0, 1.47, 17.24], [0.0, 0.0, 19.32], [2.08, 4.41, 19.32], [2.08, 2.94, 21.4], [0.0, 1.47, 21.4], [-4.15, 11.7, 23.43], [2.06, 4.39, 23.48], [-6.29, 8.71, 25.49], [-0.02, 1.27, 25.58], [4.02, 5.77, 27.82], [1.86, 4.21, 27.64], [-0.0, 5.47, 7.27], [-2.08, 4.23, 6.61], [-2.08, 2.93, 8.83], [0.0, 7.35, 8.93], [0.0, 5.87, 11.03], [-2.08, 4.38, 10.97], [-2.08, 2.94, 13.07], [-0.0, 7.36, 13.07], [0.0, 5.89, 15.15], [-2.08, 4.41, 15.15], [-2.08, 2.94, 17.24], [-0.0, 7.36, 17.24], [0.0, 5.89, 19.32], [-2.08, 4.41, 19.32], [-2.08, 2.94, 21.4], [-0.0, 7.36, 21.4], [-0.0, 5.87, 23.45], [-2.1, 4.46, 23.46], [-2.0, 2.86, 25.38], [-0.04, 7.45, 25.46], [0.22, 6.62, 27.79], [-1.81, 3.49, 27.84], [-2.48, 9.32, 41.39], [-4.85, 10.39, 40.8], [-4.37, 4.42, 40.29], [-6.78, 5.48, 40.24], [-2.97, 6.48, 39.92], [-5.42, 7.37, 39.3], [-2.83, 8.86, 38.84], [-5.26, 9.71, 38.45], [-5.57, 4.92, 38.16], [-8.08, 5.85, 37.79], [-3.38, 5.89, 37.32], [-5.94, 6.85, 36.87], [-2.06, 7.9, 36.59], [-4.47, 8.76, 36.19], [-5.99, 4.37, 35.72], [-4.25, 11.12, 35.31], [-4.54, 6.3, 35.03], [-7.08, 7.25, 34.62], [-2.39, 7.28, 34.14], [-4.93, 8.25, 33.75], [-1.08, 9.31, 33.46], [-3.49, 10.16, 33.04], [-5.01, 5.77, 32.54], [-7.45, 6.63, 32.13], [-3.55, 7.71, 31.9], [-6.12, 8.64, 31.55], [-1.41, 8.68, 30.99], [-4.07, 9.66, 30.52], [-4.18, 4.74, 30.23], [-6.61, 5.63, 29.91], [-4.01, 7.18, 29.51], [-6.27, 8.29, 29.04], [1.68, 6.37, 41.39], [-0.69, 7.45, 40.8], [-0.21, 1.48, 40.29], [-2.62, 2.54, 40.24], [1.2, 3.53, 39.92], [-1.25, 4.42, 39.3], [1.33, 5.92, 38.84], [-1.1, 6.77, 38.45], [-1.41, 1.98, 38.16], [-3.92, 2.91, 37.79], [0.78, 2.95, 37.32], [-1.78, 3.91, 36.87], [2.1, 4.96, 36.59], [-0.31, 5.81, 36.19], [-1.83, 1.43, 35.72], [-0.09, 8.17, 35.31], [-0.38, 3.35, 35.03], [-2.92, 4.31, 34.62], [1.77, 4.35, 34.14], [-0.77, 5.3, 33.72], [3.1, 6.37, 33.46], [0.69, 7.21, 33.04], [-0.83, 2.83, 32.55], [-3.27, 3.7, 32.19], [0.61, 4.76, 31.85], [-1.94, 5.69, 31.46], [2.73, 5.8, 31.02], [0.22, 6.68, 30.48], [-0.03, 1.84, 30.17], [-2.47, 2.74, 30.0], [0.06, 4.23, 29.41], [-2.22, 5.45, 28.86]], "relaxed_positions_A": [[-4.16, 5.47, 7.27], [-2.08, 10.12, 6.61], [-2.08, 8.82, 8.83], [-4.16, 7.35, 8.93], [-4.16, 5.87, 11.03], [-2.08, 10.27, 10.97], [-2.08, 8.83, 13.07], [-4.16, 7.36, 13.07], [-4.16, 5.89, 15.15], [-2.08, 10.3, 15.15], [-2.08, 8.83, 17.24], [-4.16, 7.36, 17.24], [-4.16, 5.89, 19.32], [-2.08, 10.3, 19.32], [-2.08, 8.83, 21.4], [-4.16, 7.36, 21.4], [-4.19, 6.0, 23.55], [-6.2, 4.41, 23.46], [-1.96, 9.14, 25.78], [-4.07, 7.44, 25.68], [-5.06, 5.56, 27.31], [-2.63, 9.18, 28.87], [-4.16, 11.35, 7.27], [2.08, 4.23, 6.61], [-6.24, 8.82, 8.83], [0.0, 1.47, 8.93], [-4.16, 11.75, 11.03], [2.08, 4.38, 10.97], [2.08, 2.94, 13.07], [0.0, 1.47, 13.07], [0.0, 0.0, 15.15], [2.08, 4.41, 15.15], [2.08, 2.94, 17.24], [0.0, 1.47, 17.24], [0.0, 0.0, 19.32], [2.08, 4.41, 19.32], [2.08, 2.94, 21.4], [0.0, 1.47, 21.4], [-4.14, 11.69, 23.43], [2.06, 4.38, 23.48], [-6.29, 8.69, 25.48], [-0.03, 1.27, 25.58], [4.01, 5.82, 27.85], [1.86, 4.18, 27.66], [-0.0, 5.47, 7.27], [-2.08, 4.23, 6.61], [-2.08, 2.93, 8.83], [0.0, 7.35, 8.93], [0.0, 5.87, 11.03], [-2.08, 4.38, 10.97], [-2.08, 2.94, 13.07], [0.0, 7.36, 13.07], [0.0, 5.89, 15.15], [-2.08, 4.41, 15.15], [-2.08, 2.94, 17.24], [0.0, 7.36, 17.24], [0.0, 5.89, 19.32], [-2.08, 4.41, 19.32], [-2.08, 2.94, 21.4], [0.0, 7.36, 21.4], [0.0, 5.87, 23.46], [-2.11, 4.48, 23.44], [-2.01, 2.86, 25.36], [-0.01, 7.44, 25.47], [0.21, 6.61, 27.82], [-1.82, 3.47, 27.84], [-2.49, 9.29, 41.46], [-4.86, 10.36, 40.87], [-4.39, 4.39, 40.36], [-6.8, 5.45, 40.31], [-2.98, 6.45, 39.99], [-5.43, 7.34, 39.36], [-2.85, 8.83, 38.91], [-5.27, 9.68, 38.52], [-5.58, 4.89, 38.23], [-8.1, 5.82, 37.86], [-3.4, 5.87, 37.39], [-5.96, 6.82, 36.94], [-2.08, 7.87, 36.66], [-4.49, 8.73, 36.25], [-6.0, 4.34, 35.79], [-4.26, 11.09, 35.38], [-4.56, 6.27, 35.1], [-7.1, 7.22, 34.69], [-2.4, 7.26, 34.19], [-4.93, 8.23, 33.81], [-1.08, 9.29, 33.51], [-3.48, 10.17, 33.08], [-5.03, 5.77, 32.59], [-7.45, 6.65, 32.17], [-3.56, 7.72, 31.94], [-6.1, 8.67, 31.61], [-1.41, 8.69, 31.02], [-4.05, 9.68, 30.55], [-4.18, 4.77, 30.28], [-6.62, 5.7, 29.93], [-3.97, 7.22, 29.52], [-6.26, 8.32, 29.12], [1.67, 6.34, 41.46], [-0.7, 7.42, 40.87], [-0.22, 1.45, 40.36], [-2.64, 2.51, 40.31], [1.18, 3.51, 39.99], [-1.27, 4.39, 39.36], [1.32, 5.89, 38.91], [-1.11, 6.74, 38.52], [-1.42, 1.95, 38.23], [-3.94, 2.88, 37.86], [0.76, 2.92, 37.39], [-1.79, 3.88, 36.94], [2.09, 4.93, 36.66], [-0.32, 5.78, 36.25], [-1.84, 1.4, 35.79], [-0.1, 8.14, 35.38], [-0.39, 3.32, 35.1], [-2.93, 4.28, 34.69], [1.76, 4.33, 34.19], [-0.77, 5.27, 33.77], [3.1, 6.36, 33.52], [0.68, 7.21, 33.07], [-0.83, 2.83, 32.6], [-3.28, 3.71, 32.24], [0.61, 4.77, 31.89], [-1.94, 5.71, 31.5], [2.74, 5.81, 31.07], [0.22, 6.69, 30.52], [-0.05, 1.86, 30.22], [-2.47, 2.76, 30.03], [0.06, 4.24, 29.44], [-2.24, 5.4, 28.9]], "largest_force_eV_per_A": 0.024}, "notes_on_the_results": {"warnings": ["The joined cell has rearranged, moving an atom of P in InP by 1.8 Å, and another search could end elsewhere.", "The crystals have begun to react or mix, and the values include that. These atoms have lost at least half of their shortest bonds to their own crystal, and are bonded to the other: 1 P of InP (from In to Si)."]}, "run_times": ["structure search with the learned potential PET-MAD and D3 (130 atoms): 356 s on 16 vCPUs (AMD EPYC).", "r²SCAN+rVV10 potentials and edges of a bulk crystal in our DFT code (2 atoms): 13 s on 16 vCPUs (Intel Xeon).", "HSE06 band edges of a bulk crystal in our DFT code (2 atoms): 19 s on 16 vCPUs (Intel Xeon).", "r²SCAN+rVV10 relaxation of a slab in our DFT code, 5 runs (64 to 130 atoms): 44 to 187 s each on 16 vCPUs (AMD EPYC).", "r²SCAN+rVV10 single point of a slab in our DFT code, 2 runs (130 atoms): 218 to 309 s each on 60 vCPUs (Intel Xeon).", "r²SCAN+rVV10 single point of a slab in our DFT code, 3 runs (64 to 66 atoms): 54 to 141 s each on 16 vCPUs (AMD EPYC, Intel Xeon)."]}